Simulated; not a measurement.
{"title": "Diffusion of W through HfB₂, as an interstitial", "series": ["Guests in HfB₂, between the sites", "W in conducting borides, oxides and phosphides, between the sites"], "method": "Plane-wave PAW DFT in our DFT code, in a neutral periodic cell of the ideal crystal, of fixed size, at 0 K, with no zero-point energy or spin–orbit coupling. The learned potential PET-OMat-S 1.0 proposed starting structures, and gives none of the values. r²SCAN relaxed them with quicker settings: a 2×2×2 k-mesh, a smearing of 0.2 eV, coarser grids, larger cores for a host's late metals, and plane waves that fade out around 390 eV. r²SCAN's energies are single points at those structures, on a 5×5×5 mesh (interpolated from a coarser one) with that cutoff at 390 eV and a search for lower electronic and magnetic states, and are extrapolated from a smearing of 0.1 eV to none. PBEsol, RPBE and optB86b-vdW gave single points on the coarse mesh, with spin only where r²SCAN has moments and with those structures stretched to each one's own lattice, and take r²SCAN's correction for the mesh. HSE06 did likewise at r²SCAN's lattice, for r²SCAN's lowest form and highest saddle alone, though a hybrid on so coarse a mesh is unreliable in a conductor.", "search": "The potential found 25 forms and tried 119 paths between them. r²SCAN then made 29 relaxations, screened the saddles that could matter by single points, and made 22 climbing-image elastic bands, from bent starts. No saddle's vibrations were calculated. The search lets the guest push out a host atom that stays near, but adds no other defect to the ideal crystal. This is diffusion through the perfect lattice, while in a real film grain boundaries are often much faster.", "definitions": "The migration barrier is the highest saddle of the lowest path found on which the guest can travel without end, over the defect's lowest form. The highest saddle over the guest's own element is the solution energy plus the barrier. The guest comes from body-centred cubic W. A relaxation volume is by how much the defect would swell the crystal at a fixed shape (which the bulk modulus also assumes), and directions are on the conventional cell's three axes.", "known_errors": "Interstitials' barriers in compounds haven't been checked against measurements. In tests, a final mesh 1.6 times as dense moved 9 barriers by 0.01 eV on average (0.4% of their size, and 0.03 eV at most), and 21 vacancies' formation energies by 0.03 eV on average (1.4% of their size, and 0.13 eV at most). Cells of twice the size moved 14 barriers by 0.09 eV on average (3.0% of their size, and 0.39 eV at most), and 12 vacancies' formation energies by 0.07 eV on average (2.3% of their size, and 0.29 eV at most). VASP in our DFT code's place moved 7 barriers by 0.01 eV on average (0.3% of their size, and 0.02 eV at most), and 4 vacancies' formation energies by 0.01 eV on average (0.3% of their size, and 0.02 eV at most). The search can miss a lower path or form. Of 53 routes that a test searched again, twice as hard and with other potentials, 4 ended with a saddle or a resting form over 0.1 eV lower, and 2 with one that much higher, by up to 23% of the barrier. ", "doubts": ["Some of these results are doubtful; see the notes after them."], "host": {"name": "HfB₂", "structure": "AlB₂ type", "space_group": "P6/mmm (191)", "r²SCAN lattice constants, Å": [3.137, 3.137, 3.479], "r²SCAN bulk modulus, GPa": 258, "supercell": "192 sites, at least 12.55 Å from their images", "formation energy, eV per atom": {"r²SCAN": -1.07, "PBEsol": -1.08, "RPBE": -0.98, "optB86b-vdW": -1.04}, "r²SCAN mean Bader charges, e": {"Hf": 1.7, "B": -0.85}, "r²SCAN chemical potentials, in eV from the pure elements'": {"Hf-rich": {"Hf": 0.0, "B": -1.6}, "B-rich": {"Hf": -3.21, "B": 0.0}}}, "values": {"migration barrier, eV": {"r²SCAN": 2.42, "PBEsol": 2.21, "RPBE": 2.36, "optB86b-vdW": 2.32, "HSE06": 2.56}, "solution energy, eV": {"r²SCAN": 13.77, "PBEsol": 13.76, "RPBE": 13.02, "optB86b-vdW": 13.39}, "highest saddle over the guest's own element, eV": {"r²SCAN": 16.2, "PBEsol": 15.97, "RPBE": 15.39, "optB86b-vdW": 15.71}, "directions": "That barrier is for travel within the (0 0 1) plane or any equivalent.", "migration barrier in all three dimensions (an upper bound), eV": {"r²SCAN": 2.76, "PBEsol": 2.61, "RPBE": 2.86, "optB86b-vdW": 2.65}, "with the guest never resting on a host atom's site": {"lowest such form over the lowest of all, eV": {"r²SCAN": 0.71, "PBEsol": 0.62, "RPBE": 0.77, "optB86b-vdW": 0.71}, "migration barrier from that form, eV": {"r²SCAN": 2.05, "PBEsol": 1.85, "RPBE": 2.09, "optB86b-vdW": 1.89}}, "agreement": "r²SCAN, PBEsol, RPBE and optB86b-vdW put the migration barrier from 2.21 to 2.42 eV, a spread of 9% of r²SCAN's value."}, "rates": {"about": "Each is log₁₀ of a rate in s⁻¹, as ν exp(−E/kT) with that functional's energy. ν is 14 THz, the frequency in a sine-shaped well of the limiting hop's r²SCAN height, length and mass. That leaves out the entropy and the number of equivalent hops, which can add two or more decades, and an error of 0.1 eV is 0.75 decades at 400 °C.", "one interstitial's passages over the highest saddle": {"100 °C": {"r²SCAN": -19.6, "PBEsol": -16.7, "RPBE": -18.8, "optB86b-vdW": -18.1}, "400 °C": {"r²SCAN": -5.0, "PBEsol": -3.4, "RPBE": -4.5, "optB86b-vdW": -4.2}, "800 °C": {"r²SCAN": 1.8, "PBEsol": 2.8, "RPBE": 2.1, "optB86b-vdW": 2.3}}}, "the lowest form, in r²SCAN": {"form": "The guest is on a site of B, 0.47 Å from its centre. Empty or shared site: B (2.8 Å from the guest). An atom of B (2.2 Å from the guest) lies off the sites, 1.51 Å from an atom of B. An atom of B (3.2 Å from the guest) lies off the sites, 1.51 Å from an atom of B.", "guest's nearest atoms' distances, Å": {"B": [1.98, 2.19, 2.19, 2.19], "Hf": [2.5, 2.57]}, "guest's moment, μB": 0.0, "relaxation volume, Å³": 31.8, "atoms around the guest (x y z from it, Å)": "B 0.08 -1.87 -0.62; B 1.53 -1.55 0.22; B 1.66 1.42 -0.13; B -1.68 1.40 -0.15; Hf -1.73 -0.41 1.76; Hf 1.72 -0.27 1.89; Hf -1.62 -0.51 -2.03; Hf 1.63 -0.51 -2.03; B -1.58 -2.27 -0.21; Hf -0.01 2.30 1.60; Hf 0.00 2.23 -1.89; B 1.39 -2.83 -0.57; B -3.19 0.45 -0.17; B 3.22 0.52 -0.15; B -0.02 0.49 3.39; B -3.15 -1.36 -0.18; B 3.21 -1.25 -0.13; Hf 0.02 -3.11 1.52"}, "the highest saddle, in r²SCAN": {"on a hop in which": "an atom of B moves 2.05 Å", "guest's nearest atoms' distances, Å": {"B": [1.95, 2.07, 2.29, 2.29]}, "guest's Bader charge, e": 0.36, "guest's Bader volume, Å³": 13.5, "guest's moment, μB": 0.0, "relaxation volume, Å³": 31.3, "atoms around the guest (x y z from it, Å)": "B 0.01 -1.09 -1.62; B 0.00 -0.27 2.05; B -1.68 1.56 -0.12; B 1.68 1.56 -0.12; B 1.64 -1.95 -0.15; B -1.65 -1.95 -0.14; Hf 2.02 -0.20 1.66; Hf -2.02 -0.21 1.66; Hf -1.86 -0.17 -1.95; Hf 1.87 -0.16 -1.95; Hf 0.00 2.38 1.62; Hf 0.00 2.44 -1.82; Hf 0.00 -2.79 1.61; B -3.27 0.72 -0.16; B 3.27 0.72 -0.16; B 3.25 -1.13 -0.17; B -3.26 -1.14 -0.17"}, "path": {"about": "Energies here are r²SCAN's with the quicker settings, over form A, which is the lowest with the final ones. These hops can be repeated without end, and each round advances the guest by 1.57 Å along [0 1 0] on average.", "forms": {"A": {"energy, eV": 0.0, "form": "The guest is on a site of B, 0.47 Å from its centre. Empty or shared site: B (2.8 Å from the guest). An atom of B (2.2 Å from the guest) lies off the sites, 1.51 Å from an atom of B. An atom of B (3.2 Å from the guest) lies off the sites, 1.51 Å from an atom of B."}, "B": {"energy, eV": 0.12, "form": "The guest is on a site of B, 0.13 Å from its centre. Empty or shared site: B (1.7 Å from the guest). An atom of B (2.0 Å from the guest) lies off the sites, 1.5 Å from an atom of B. An atom of B (2.0 Å from the guest) lies off the sites, 1.5 Å from an atom of B."}, "C": {"energy, eV": 0.07, "form": "The guest is on a site of B, 0.18 Å from its centre. Empty or shared site: B (1.6 Å from the guest). An atom of B (2.0 Å from the guest) lies off the sites, 1.59 Å from an atom of B. An atom of B (2.0 Å from the guest) lies off the sites, 1.59 Å from an atom of B."}, "D": {"energy, eV": 0.42, "form": "The guest is on a site of B, 0.51 Å from its centre. An atom of B (2.0 Å from the guest) lies off the sites, 1.64 Å from an atom of B."}, "E": {"energy, eV": 0.7, "form": "The guest lies off the sites, 0.9 Å from the nearest. Empty or shared sites: B (0.9 Å from the guest), B (0.9 Å from the guest). An atom of B (2.1 Å from the guest) lies off the sites, 1.7 Å from an atom of B. An atom of B (2.1 Å from the guest) lies off the sites, 1.7 Å from an atom of B."}}, "hops": [{"from": "A", "to": "B", "in which": "an atom of B moves 1.01 Å and an atom of B moves 0.88 Å", "top, eV": 0.93}, {"from": "B", "to": "C", "in which": "an atom of B moves 1.1 Å and an atom of B moves 1.1 Å", "top, eV": 0.85}, {"from": "C", "to": "D", "in which": "an atom of B moves 1.79 Å", "top, eV": 1.24}, {"from": "D", "to": "E", "in which": "an atom of B moves 2.05 Å", "top, eV": 2.39}, {"from": "E", "to": "D", "in which": "an atom of B moves 2.05 Å", "top, eV": 2.39}, {"from": "D", "to": "D", "in which": "an atom of B moves 1.56 Å", "top, eV": 1.4}, {"from": "D", "to": "C", "in which": "an atom of B moves 1.79 Å", "top, eV": 1.24}, {"from": "C", "to": "B", "in which": "an atom of B moves 1.1 Å and an atom of B moves 1.1 Å", "top, eV": 0.85}, {"from": "B", "to": "A", "in which": "an atom of B moves 1.01 Å and an atom of B moves 0.88 Å", "top, eV": 0.93}]}, "notes_on_the_results": {"doubts": ["The search stopped with hops still untried that might give a lower path."]}, "run_times": ["r²SCAN relaxation of the perfect supercell, in our DFT code (192 atoms): 156 s on 16 vCPUs (AMD EPYC).", "r²SCAN single points at the full cutoff, on the fine mesh with a search for lower electronic states, and on the coarse mesh, in our DFT code, 8 runs (192 to 193 atoms): 588 to 1,416 s each on 32 vCPUs (AMD EPYC, AMD EPYC 9755, Intel Xeon).", "single points in PBEsol, RPBE, optB86b-vdW, in our DFT code, 2 runs (192 to 193 atoms): 311 to 2,656 s each on 8 vCPUs (AMD EPYC).", "relaxations of a reference crystal or molecule in each functional, in our DFT code, 8 runs (1 to 36 atoms): 4 to 49 s each on 8 vCPUs (AMD EPYC).", "a search for forms and paths with the learned potential PET-OMat-S 1.0, which only proposes structures (193 atoms): 2,652 s on 8 vCPUs (AMD EPYC).", "a stretch of the search for the lowest path, which is many r²SCAN relaxations and elastic bands, in our DFT code, 11 runs (193 atoms): 2,339 to 5,190 s each on 16 vCPUs (AMD EPYC, Intel Xeon).", "single points in HSE06, in our DFT code (193 atoms): 81 s on one H100."]}